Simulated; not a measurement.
{"formula": "Ba6Ga5O", "space_group": "R-3c", "property": "phonon spectrum", "method": {"name": "harmonic phonons by finite displacements in r²SCAN", "program": "The DFT code for the forces and phonopy 4.13 for the interpolation, with our own scripts for the force constants and sums", "known_error": "In our tests on crystals that r²SCAN makes magnetic metals, the highest optical frequency at Γ, without any longitudinal shift, was typically 4% from the measured one and at worst 19% (12 crystals), but it gave a stable ferromagnet (hcp Co) a large imaginary mode in two programs."}, "notes": ["The force constants are from frozen waves at 4 distinct wavevectors, on a superlattice that is at least 15 Å across.", "The k-mesh stands for a supercell 46 Å across, and not the 48 or more that we aim at in a metal, to keep within our limits on one calculation's memory and time. The softest waves were calculated again with more k-points.", "The electrons are smeared by 0.15 eV, which weakens any anomaly that comes from the Fermi surface.", "The sums over the modes are given whether or not the crystal survives to each temperature, and leave out anharmonicity, thermal expansion, the electrons' part and the spins' part.", "The k-points can move a metal's low modes far: in our tests a denser mesh raised one by half in one metal, and made a large imaginary one real in another.", "The spectrum is that of this magnetic state, and weak moments that the real metal lacks could hide an instability.", "An instability that the Fermi surface causes between the calculated wavevectors could be missed, as could a weak one to a uniform strain.", "The Debye temperature is that of a Debye spectrum with the same mean frequency, and can lie far from the usual one, which rests on the sound waves.", "The dispersion's lines are in the reciprocal axes of the conventional cell, and run from Γ up to the wave that doubles the primitive cell. A point with * is interpolated, which is least sure for the lowest branches, and can make a real mode imaginary.", "Wavevectors q are in the reciprocal axes of the conventional cell."], "caution": "Some of these results are doubtful; see the notes after them.", "values": {"has_imaginary_modes": false, "highest_frequency_cm-1": 221, "optical_frequencies_at_gamma_cm-1": [36, 36, 39, 39, 50, 50, 56, 56, 57, 57, 66, 66, 66, 66, 66, 68, 68, 69, 69, 72, 74, 76, 76, 79, 80, 80, 87, 87, 88, 88, 89, 90, 90, 90, 93, 94, 94, 94, 97, 97, 98, 98, 100, 112, 112, 113, 114, 114, 119, 122, 123, 140, 140, 141, 141, 142, 142, 143, 143, 171, 171, 186, 198, 199, 201, 218, 218, 220, 220], "frequencies_at_zone_boundary_cm-1": {"q = (0, 0, 3/2)": [22, 22, 22, 22, 39, 39, 48, 48, 48, 48, 58, 58, 58, 58, 62, 62, 62, 62, 67, 67, 75, 75, 77, 77, 78, 78, 78, 78, 85, 85, 87, 87, 87, 87, 90, 90, 92, 92, 92, 92, 97, 97, 97, 97, 98, 98, 113, 113, 113, 113, 119, 119, 121, 121, 141, 141, 141, 141, 142, 142, 142, 142, 171, 171, 193, 193, 200, 200, 219, 219, 219, 219], "q = (0, 1/2, 1)": [38, 38, 41, 44, 44, 49, 50, 51, 52, 52, 53, 54, 57, 59, 61, 61, 62, 64, 64, 65, 66, 67, 69, 70, 72, 75, 79, 79, 82, 82, 84, 87, 87, 89, 89, 91, 91, 93, 93, 97, 99, 100, 102, 103, 104, 106, 106, 106, 110, 111, 115, 120, 121, 123, 139, 140, 140, 140, 141, 141, 141, 142, 171, 172, 192, 192, 202, 204, 217, 218, 218, 221], "q = (1/2, 0, 1/2)": [40, 40, 40, 40, 46, 46, 49, 49, 51, 51, 54, 54, 58, 58, 60, 60, 62, 62, 66, 66, 68, 68, 72, 72, 74, 74, 79, 79, 81, 81, 82, 82, 88, 88, 90, 90, 92, 92, 96, 96, 98, 98, 103, 103, 104, 104, 108, 108, 109, 109, 118, 118, 122, 122, 139, 139, 140, 140, 141, 141, 141, 141, 172, 172, 192, 192, 203, 203, 218, 218, 219, 219]}, "dispersion_cm-1": {"(ζ, 0, 0)": {"ζ = 0": [0, 0, 0, 36, 36, 39, 39, 50, 50, 56, 56, 57, 57, 66, 66, 66, 66, 66, 68, 68, 69, 69, 72, 74, 76, 76, 79, 80, 80, 87, 87, 88, 88, 89, 90, 90, 90, 93, 94, 94, 94, 97, 97, 98, 98, 100, 112, 112, 113, 114, 114, 119, 122, 123, 140, 140, 141, 141, 142, 142, 143, 143, 171, 171, 186, 198, 199, 201, 218, 218, 220, 220], "ζ = 3/4*": [24, 25, 33, 36, 44, 48, 49, 49, 54, 55, 56, 56, 58, 58, 59, 59, 61, 61, 65, 65, 68, 68, 71, 72, 75, 79, 79, 81, 82, 85, 86, 86, 87, 88, 90, 91, 91, 93, 95, 97, 99, 99, 99, 99, 103, 103, 106, 109, 109, 113, 118, 119, 121, 123, 140, 140, 140, 141, 141, 142, 142, 142, 171, 172, 191, 195, 201, 202, 217, 219, 219, 220], "ζ = 3/2": [38, 38, 41, 44, 44, 49, 50, 51, 52, 52, 53, 54, 57, 59, 61, 61, 62, 64, 64, 65, 66, 67, 69, 70, 72, 75, 79, 79, 82, 82, 84, 87, 87, 89, 89, 91, 91, 93, 93, 97, 99, 100, 102, 103, 104, 106, 106, 106, 110, 111, 115, 120, 121, 123, 139, 140, 140, 140, 141, 141, 141, 142, 171, 172, 192, 192, 202, 204, 217, 218, 218, 221]}, "(ζ, ζ, 0)": {"ζ = 0": [0, 0, 0, 36, 36, 39, 39, 50, 50, 56, 56, 57, 57, 66, 66, 66, 66, 66, 68, 68, 69, 69, 72, 74, 76, 76, 79, 80, 80, 87, 87, 88, 88, 89, 90, 90, 90, 93, 94, 94, 94, 97, 97, 98, 98, 100, 112, 112, 113, 114, 114, 119, 122, 123, 140, 140, 141, 141, 142, 142, 143, 143, 171, 171, 186, 198, 199, 201, 218, 218, 220, 220], "ζ = 1/3*": [42, 43, 44, 46, 47, 48, 50, 50, 51, 52, 54, 54, 56, 56, 60, 61, 62, 62, 63, 64, 69, 69, 69, 71, 72, 74, 79, 80, 80, 81, 83, 84, 87, 88, 88, 88, 94, 96, 96, 99, 101, 102, 102, 102, 102, 103, 106, 107, 107, 109, 118, 118, 122, 122, 140, 140, 140, 140, 141, 141, 141, 141, 172, 172, 192, 192, 204, 204, 218, 218, 219, 219], "ζ = 1/2": [38, 38, 41, 44, 44, 49, 50, 51, 52, 52, 53, 54, 57, 59, 61, 61, 62, 64, 64, 65, 66, 67, 69, 70, 72, 75, 79, 79, 82, 82, 84, 87, 87, 89, 89, 91, 91, 93, 93, 97, 99, 100, 102, 103, 104, 106, 106, 106, 110, 111, 115, 120, 121, 123, 139, 140, 140, 140, 141, 141, 141, 142, 171, 172, 192, 192, 202, 204, 217, 218, 218, 221]}, "(0, 0, ζ)": {"ζ = 0": [0, 0, 0, 36, 36, 39, 39, 50, 50, 56, 56, 57, 57, 66, 66, 66, 66, 66, 68, 68, 69, 69, 72, 74, 76, 76, 79, 80, 80, 87, 87, 88, 88, 89, 90, 90, 90, 93, 94, 94, 94, 97, 97, 98, 98, 100, 112, 112, 113, 114, 114, 119, 122, 123, 140, 140, 141, 141, 142, 142, 143, 143, 171, 171, 186, 198, 199, 201, 218, 218, 220, 220], "ζ = 3/4*": [12, 12, 20, 31, 31, 43, 43, 50, 50, 55, 56, 56, 58, 58, 63, 63, 66, 66, 66, 67, 73, 73, 74, 75, 76, 79, 80, 80, 80, 87, 87, 88, 88, 88, 90, 90, 90, 92, 93, 93, 96, 97, 97, 97, 97, 100, 112, 112, 114, 114, 115, 120, 121, 122, 141, 141, 141, 141, 142, 142, 143, 143, 171, 171, 189, 197, 199, 201, 218, 218, 220, 220], "ζ = 3/2": [22, 22, 22, 22, 39, 39, 48, 48, 48, 48, 58, 58, 58, 58, 62, 62, 62, 62, 67, 67, 75, 75, 77, 77, 78, 78, 78, 78, 85, 85, 87, 87, 87, 87, 90, 90, 92, 92, 92, 92, 97, 97, 97, 97, 98, 98, 113, 113, 113, 113, 119, 119, 121, 121, 141, 141, 141, 141, 142, 142, 142, 142, 171, 171, 193, 193, 200, 200, 219, 219, 219, 219]}}, "density_of_states": {"bin_width_cm-1": 20, "percent_of_modes": [0, 4, 17, 17, 21, 13, 5, 9, 3, 3, 8, 1]}, "mean_frequency_cm-1": 102, "mean_frequency_by_element_cm-1": {"Ba": 74, "Ga": 114, "O": 209}, "debye_temperature_of_the_mean_frequency_K": 196, "widest_gap_cm-1": 28, "branch_groups": [{"branches": 54, "range_cm-1": [0, 124], "kinetic_energy_percent": {"Ba": 65, "Ga": 34}}, {"branches": 8, "range_cm-1": [139, 143], "kinetic_energy_percent": {"Ga": 94}}, {"branches": 2, "range_cm-1": [171, 172], "kinetic_energy_percent": {"Ga": 97}}, {"branches": 4, "range_cm-1": [186, 204], "kinetic_energy_percent": {"O": 50, "Ga": 49}}, {"branches": 4, "range_cm-1": [217, 221], "kinetic_energy_percent": {"O": 96}}], "zero_point_energy_meV_per_atom": 19.0, "vibrational_free_energy_meV_per_atom": {"50 K": 17, "100 K": 10, "200 K": -21, "298 K": -63, "600 K": -236, "1000 K": -526}, "vibrational_entropy_J_per_K_mol_atoms": {"50 K": 8.7, "100 K": 20.7, "200 K": 36.2, "298 K": 45.8, "600 K": 63.0, "1000 K": 75.7}, "isochoric_heat_capacity_J_per_K_mol_atoms": {"50 K": 13.6, "100 K": 20.5, "200 K": 23.6, "298 K": 24.3, "600 K": 24.8, "1000 K": 24.9}, "isochoric_specific_heat_at_298_K_J_per_g_K": 0.246, "mean_on_site_force_constant_N_per_m": {"Ba": 50, "Ga": 60, "O": 42}, "rms_displacement_along_one_axis_at_298_K_Å": {"Ba": 0.122, "Ga": 0.121, "O": 0.126}, "rms_displacement_along_one_axis_at_0_K_Å": {"Ba": 0.043, "Ga": 0.05, "O": 0.073}, "rms_displacement_by_axis_at_298_K_Å": {"Ba": {"c": 0.121, "perpendicular to c": 0.123}, "Ga": {"c": 0.115, "perpendicular to c": 0.125}, "O": {"c": 0.125, "perpendicular to c": 0.126}}}, "structure": {"cell": {"a": 7.883, "c": 41.599}, "sites": [["Ba", "36f", 0.0068, 0.4371, 0.2035], ["Ga", "12c", 0, 0, 0.1969], ["Ga", "18e", 0.7999, 0, 0.25], ["O", "6b", 0, 0, 0]], "relaxed_in": "r²SCAN", "starting_structure": "a guess, made by putting other elements into another crystal's structure, and relaxing or resizing it with learned potentials"}, "ground_state": {"method": "r²SCAN", "program": "dft", "energy_above_hull_meV_per_atom": 0, "magnetic_order": "ferromagnetic", "kind_of_order_is_decided_in_this_method": false}, "notes_on_the_results": {"notes": ["Those differ slightly, which adds to the error of any difference between the runs, and can by itself fail a check.", "The zone's boundary is listed only where a wave doubles the cell. The softest mode there has 72% of its kinetic energy on Ba and 27% on Ga, and moves the atoms mostly perpendicular to c.", "The forces are those of its calculated ferromagnetic order at 0 K.", "The remaining notes are on the crystal's structure and ground state.", "The magnetic order is undecided, since the lowest states are too close to rank with confidence. DFT often gives a metal weak moments that the real one lacks, so this one's may not be real."]}, "run_times": {"this_property": ["r²SCAN single point, 16 runs (24 atoms, spin-polarised): from 77 s to 13 min (both of those: 128 k-points) on 16 vCPUs, summing to 1.9 h.", "r²SCAN single point, 6 runs (48 atoms, 128 k-points, spin-polarised): 14 to 19 min each on 32 vCPUs (Intel Xeon), summing to 1.7 h.", "r²SCAN single point, 44 runs (48 atoms, 64 k-points, spin-polarised): 14 to 55 min each on 16 vCPUs, summing to 23 h.", "phonopy, phonon spectrum and thermal properties from given force constants (24 atoms): 3 s on 4 vCPUs (AMD EPYC).", "phonopy, phonon density of states from given force constants (24 atoms): 2 s on 4 vCPUs (AMD EPYC).", "phonopy, phonon dispersion from given force constants (24 atoms): 2 s on 4 vCPUs (AMD EPYC).", "Together these used 461 vCPU-hours."]}}